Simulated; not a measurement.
{"material": "Fd-3m YIr₂(110) on C2/m SrBi₂O₄(100)", "family": "metals on semiconductors and insulators", "design": {"substrate": "SrBi2O4", "film": "YIr2", "fit": 1}, "method": "One abrupt interface between two stoichiometric slabs in vacuum, at 0 K, with the film strained to the substrate. Indices are on the axes of each space group's standard setting. Each crystal was relaxed beforehand in r²SCAN+rVV10 in VASP. The learned potential PET-MAD ranked its faces and endings, and with D3 chose the arrangement, and but for magnetic metals and some other magnets set the film's thinning and inner displacements and each slab's far face, which DFT holds as they are. r²SCAN+rVV10 in our DFT code (PAW, 480 eV, dipole correction) relaxed up to 6 Å on each side of the interface, and the same atoms of each slab alone, for up to three pairs of endings. The values are those of the pair with the highest work of separation less the cost of its two cuts, which is the potential's less what the bare slabs gain in DFT. Band edges are those of the unstrained bulk crystals in HSE06, plus any spin–orbit shift from r²SCAN in VASP, lined up by the atoms' potentials in each slab's middle, and followed to the interface along any field there.", "check_against_measurements": {"summary": "The barriers were compared with published measurements on 249 pairs, whatever face was measured and with a pair's two barriers related by its measured gap, and were 0.45 eV off for electrons and 0.53 for holes (root mean square), with the largest misses on wide gaps. Their differences between two substrates under one metal beat predicting none, though for electrons only narrowly without the gaps of over 5 eV, but those between two metals on one substrate didn't: they were 0.44 eV off against 0.38, though 70% of those measured at 0.2 eV or more had the right sign. The works were compared with those of 62 pairs, mostly from liquid drops on ceramics or glass and then raised by 28% (the median by which the solid metals' calculated surface energies exceed their liquids' measured surface tensions), and were 0.76 J/m² too high on average, most of all on nitrides, SiC and diamond, and their differences were worse than predicting none (1.04 against 0.54 J/m²). The dipole is unchecked. Where two metals' barriers were calculated to differ by 0.65 eV or more, the measured difference was typically a third of that, so a ranking of metals is the calculation's, and may not hold in real contacts. The 25 electron barriers that were calculated at 0.6 eV or less, with 1.5 eV or more for holes, were 0.5 eV too low on average. About a fifth of the library was added after this comparison: most of its magnets, ordered alloys and semimetals, every crystal of over 24 atoms, and those with Pr, Nd or a noble gas. Eleven electron barriers with those metals, seven of them Cr's, were then 0.77 eV off, or 0.43 without Cr on BN, which was 2.2 eV too low. Three more were stopped unfinished.", "properties": {"electron barrier": {"bar": "missed, with an error in a change of substrate of 0.63 eV, against a bar of 0.40 and 1.31 for predicting no change", "least_change_taken_as_resolved": "0.65 eV"}, "hole barrier": {"bar": "missed, with an error in a change of substrate of 0.80 eV, against a bar of 0.40 and 1.71 for predicting no change", "least_change_taken_as_resolved": "0.8 eV"}}, "failed": {"a barrier's change between two metals on one substrate": "an error of 0.44 eV, against a bar of 0.40 and 0.38 for predicting no change", "work of separation": "an error in a change of 1.04 J/m², against a bar of 0.45 and 0.54 for predicting no change"}}, "known_limit": "Against measurements of liquid metals on crystals with a gap, this method's works of separation did worse than predicting no change. They are those of ideal, clean faces, and can be many times the measured ones, above all on diamond, SiC and nitrides. Our DFT code often warns that a k-mesh, which is shifted off Γ, lacks the crystal's symmetry. For 107 bulk crystals with that warning, the HSE06 gaps were within 0.1 eV of VASP's. Its effect on the slabs is untested.", "warnings": ["Nothing tests how far the two crystals would react in time, or whether this interface could be grown. Other faces, endings or oxygen contents can give very different values."], "caution": "Some of these results are doubtful; see the notes after them.", "substrate": {"formula": "SrBi2O4", "space_group": "C2/m", "lattice_lengths_A": [19.207, 4.337, 6.036], "face": "(100)", "cells_in_the_ending": 1, "outer_planes_before_relaxing": "BiO₂, Bi at 0.4 Å, O at 1.9 Å, O at 2.5 Å", "on_the_relaxed_bare_face": "each element's outermost atom lies at a depth of 0.0 Å for Bi, 0.3 Å for O and 3.1 Å for Sr", "hse06_gap_eV": 3.53, "r2scan_rvv10_gap_without_spin_orbit_coupling_eV": 2.99, "spin_orbit_coupling_included": true, "bare_ionisation_energy_eV": 5.39, "bare_electron_affinity_eV": 1.85}, "film": {"formula": "YIr2", "space_group": "Fd-3m", "lattice_lengths_A": [7.514, 7.514, 7.514], "face": "(110)", "cells_in_the_ending": 1, "outer_planes_before_relaxing": "Y₂Ir₂, Ir₂ at 1.3 Å, Y₂Ir₂ at 2.7 Å", "on_the_relaxed_bare_face": "each element's outermost atom lies at a depth of 0.0 Å for Y and 0.0 Å for Ir", "note": "The lattice lengths are the unstrained crystal's, and the bare levels the strained film's.", "bare_work_function_eV": 3.66}, "fit": "2 cells of YIr₂(110) on 3 of SrBi₂O₄(100), with [001] along [011], in 78.5 Å² and 144 atoms; the film is strained by +0.0% and −1.6% in the plane and +0.9% along its normal", "values": {"electron_barrier_eV": 0.51, "hole_barrier_eV": 3.03, "work_of_separation_J_per_m2": 1.59, "shortest_distance_across_A": 2.07, "interface_dipole_eV": 1.3}, "standard_errors": {}, "definitions": {"electron_barrier_eV": "The substrate's conduction edge less the Fermi level.", "hole_barrier_eV": "The Fermi level less the substrate's valence edge.", "work_of_separation_J_per_m2": "The energy to part the interface into two relaxed slabs, with the film still strained.", "shortest_distance_across_A": "The shortest distance between an atom of the substrate and one of the film.", "interface_dipole_eV": "How far joining raises the film's levels against the substrate's, from where a common vacuum level puts them."}, "search": ["the learned potential PET-MAD, with D3's dispersion, relaxed 32 placings of 3 pairs of endings, and has a work of separation of 1.65 J/m² for this one", "SrBi₂O₄ ends, before relaxing and in one cell of its face, in BiO₂, Bi at 0.4 Å, O at 1.9 Å, O at 2.5 Å", "YIr₂ ends, before relaxing and in one cell of its face, in Y₂Ir₂, Ir₂ at 1.3 Å, Y₂Ir₂ at 2.7 Å"], "other_endings": ["in the same DFT with YIr₂ ending in Ir₂, Y₂Ir₂ at 1.3 Å, Ir₂ at 2.7 Å, which ranks 0.31 J/m² behind: electron barrier 0.88 eV, hole barrier 2.65 eV, dipole +1.81 eV and work of separation 1.30 J/m², with a bare work function of 4.55 eV for YIr₂ and Ir–O nearest across (its joined cell's furthest atom, of O, moved 0.68 Å)", "in the same DFT with YIr₂ ending in Ir, Y₂Ir₂ at 1.3 Å, Ir₂ at 2.7 Å (the cut goes through a plane of Ir₂, and leaves it partly filled, with Ir), which ranks 0.42 J/m² behind: electron barrier 0.99 eV, hole barrier 2.55 eV, dipole +1.38 eV and work of separation 1.11 J/m², with a bare work function of 4.23 eV for YIr₂ and Ir–O nearest across (its joined cell's furthest atom, of O, moved 0.78 Å)"], "bonding": "shortest distance across 2.07 Å (Y–O, the film's atom first); contacts within 1.17 times their covalent radii and 0.7 Å of both atoms' shortest: Y–O 6.4 per nm² at 2.07–2.19 Å, Ir–Bi 5.1 per nm² at 2.77–3.31 Å", "structure": {"cell_A": [[4.337, 6.036, 0.0], [-8.675, 6.036, 0.0], [0.0, 0.0, 44.8]], "symbols": "Bi O O Bi O O Sr Sr O O Bi O O Bi Bi O O Bi O O Sr Sr O O Bi O O Bi Bi O O Bi O O Sr Sr O O Bi O O Bi Bi O O Bi O O Sr Sr O O Bi O O Bi Bi O O Bi O O Sr Sr O O Bi O O Bi Bi O O Bi O O Sr Sr O O Bi O O Bi Ir Ir Y Y Ir Ir Ir Ir Y Y Ir Ir Ir Ir Y Y Ir Ir Ir Ir Y Y Ir Ir Ir Ir Y Y Ir Ir Ir Ir Y Y Ir Ir Ir Ir Y Y Ir Ir Ir Ir Y Y Ir Ir Ir Ir Y Y Ir Ir Ir Ir Y Y Ir Ir", "substrate_atoms": 84, "positions_from_the_learned_potential_A": [[-2.17, 9.14, 7.05], [-4.33, 9.77, 7.34], [-6.5, 5.21, 7.39], [-4.34, 11.93, 7.47], [-2.17, 8.42, 8.94], [-4.34, 5.84, 9.48], [-4.34, 9.46, 10.1], [-2.17, 6.59, 10.63], [-2.17, 10.22, 11.25], [-4.34, 7.63, 11.79], [-2.17, 10.15, 13.27], [-4.34, 10.83, 13.42], [-2.17, 6.28, 13.42], [-0.0, 6.93, 13.71], [-4.34, 9.82, 16.6], [-2.17, 10.47, 16.88], [-4.34, 11.95, 16.89], [-2.17, 6.6, 17.04], [-4.34, 3.08, 18.51], [-2.15, 6.59, 19.08], [-2.15, 10.17, 19.63], [-4.41, 7.29, 20.23], [-4.42, 10.8, 20.7], [-2.72, 8.67, 21.66], [-4.29, 4.8, 22.85], [-6.45, 5.42, 22.49], [-4.41, 6.9, 23.53], [-1.55, 7.6, 23.1], [2.17, 3.1, 7.05], [0.0, 3.73, 7.34], [2.17, 5.21, 7.39], [-0.0, 5.89, 7.47], [-6.5, 8.42, 8.94], [-4.34, 11.88, 9.48], [0.0, 3.43, 10.1], [-6.5, 6.59, 10.63], [2.17, 4.19, 11.25], [0.0, 1.6, 11.79], [2.17, 4.11, 13.27], [0.0, 4.8, 13.42], [-6.51, 6.28, 13.42], [-4.34, 6.93, 13.71], [0.0, 3.79, 16.6], [2.17, 4.43, 16.88], [0.0, 5.92, 16.89], [-6.51, 6.6, 17.04], [-4.34, 9.12, 18.51], [-6.51, 6.53, 19.06], [2.15, 4.04, 19.63], [0.03, 1.16, 20.21], [0.11, 4.93, 20.79], [-6.57, 8.32, 21.46], [-3.96, 10.37, 22.61], [2.43, 3.86, 24.51], [-0.17, 0.62, 22.82], [-6.73, 7.43, 23.35], [-2.17, 3.1, 7.05], [-4.33, 3.73, 7.34], [-2.17, 5.21, 7.39], [-4.34, 5.89, 7.47], [-2.17, 2.38, 8.94], [0.0, 5.84, 9.48], [-4.34, 3.43, 10.1], [2.17, 6.59, 10.63], [-2.17, 4.19, 11.25], [0.0, 7.63, 11.79], [-2.17, 4.11, 13.27], [-4.34, 4.8, 13.42], [2.17, 6.28, 13.42], [-0.0, 0.89, 13.71], [-4.34, 3.79, 16.6], [-2.17, 4.43, 16.88], [-4.34, 5.92, 16.89], [2.17, 6.6, 17.04], [-0.0, 3.08, 18.51], [2.17, 6.54, 19.08], [-2.21, 4.18, 19.61], [0.05, 7.2, 20.03], [-4.31, 4.88, 20.79], [-1.85, 2.7, 21.69], [-0.48, 4.18, 22.59], [-2.12, 5.58, 22.47], [-0.02, 5.76, 24.52], [2.17, 7.27, 23.36], [-6.29, 8.01, 37.75], [-2.1, 9.32, 37.75], [-4.69, 10.24, 36.78], [-3.71, 7.08, 36.78], [-6.37, 5.64, 36.58], [0.14, 1.11, 36.54], [-2.04, 9.41, 35.21], [-6.37, 7.92, 35.21], [-4.75, 5.65, 33.94], [-8.0, 5.64, 33.94], [2.3, 4.14, 33.93], [-4.2, 8.66, 33.93], [-6.37, 7.91, 32.55], [-2.04, 9.42, 32.55], [-4.75, 10.18, 31.21], [-3.66, 7.15, 31.21], [-6.38, 5.64, 31.21], [0.13, 1.12, 31.21], [-2.03, 9.39, 29.86], [-6.36, 7.96, 29.88], [-4.73, 5.67, 28.56], [-8.0, 5.63, 28.61], [2.31, 4.16, 28.41], [-4.19, 8.65, 28.45], [-6.37, 7.81, 27.26], [-2.01, 9.45, 27.21], [-4.76, 10.31, 25.89], [-3.79, 6.97, 25.63], [-6.4, 5.61, 26.0], [0.15, 1.14, 26.05], [-1.96, 4.99, 37.75], [2.24, 6.3, 37.75], [-0.36, 7.22, 36.78], [0.63, 4.06, 36.78], [-2.03, 2.62, 36.58], [-4.2, 4.13, 36.54], [2.3, 6.39, 35.21], [-2.03, 4.9, 35.21], [-0.41, 2.63, 33.94], [-3.66, 2.62, 33.94], [-2.04, 7.15, 33.93], [0.13, 5.64, 33.93], [-2.03, 4.89, 32.55], [2.3, 6.4, 32.55], [-0.41, 7.16, 31.21], [0.67, 4.13, 31.21], [-2.04, 2.63, 31.21], [-4.2, 4.14, 31.21], [2.29, 6.38, 29.87], [-2.01, 4.9, 29.87], [-0.38, 2.67, 28.55], [-3.66, 2.64, 28.61], [-2.06, 7.13, 28.46], [0.13, 5.63, 28.46], [-2.11, 4.8, 27.21], [2.34, 6.54, 27.25], [-0.34, 7.21, 25.98], [0.67, 4.1, 25.69], [-2.03, 2.63, 25.79], [-4.21, 4.11, 25.97]], "relaxed_positions_A": [[-2.17, 9.14, 7.05], [-4.33, 9.77, 7.34], [-6.5, 5.21, 7.39], [-4.34, 11.93, 7.47], [-2.17, 8.42, 8.94], [-4.34, 5.84, 9.48], [-4.34, 9.46, 10.1], [-2.17, 6.59, 10.63], [-2.17, 10.22, 11.25], [-4.34, 7.63, 11.79], [-2.17, 10.15, 13.27], [-4.34, 10.83, 13.42], [-2.17, 6.28, 13.42], [0.0, 6.93, 13.71], [-4.34, 9.82, 16.6], [-2.17, 10.47, 16.88], [-4.34, 11.95, 16.89], [-2.17, 6.6, 17.04], [-4.34, 3.08, 18.51], [-2.14, 6.6, 19.06], [-2.14, 10.18, 19.66], [-4.42, 7.29, 20.27], [-4.42, 10.82, 20.7], [-2.74, 8.67, 21.65], [-4.29, 4.77, 22.83], [-6.44, 5.42, 22.44], [-4.38, 6.88, 23.5], [-1.56, 7.58, 23.09], [2.17, 3.1, 7.05], [0.0, 3.73, 7.34], [2.17, 5.21, 7.39], [-0.0, 5.89, 7.47], [-6.5, 8.42, 8.94], [-4.34, 11.88, 9.48], [0.0, 3.43, 10.1], [-6.5, 6.59, 10.63], [2.17, 4.19, 11.25], [0.0, 1.6, 11.79], [2.17, 4.11, 13.27], [0.0, 4.8, 13.42], [-6.51, 6.28, 13.42], [-4.34, 6.93, 13.71], [0.0, 3.79, 16.6], [2.17, 4.43, 16.88], [0.0, 5.92, 16.89], [-6.51, 6.6, 17.04], [-4.34, 9.12, 18.51], [-6.52, 6.54, 19.04], [2.15, 4.06, 19.66], [0.04, 1.17, 20.26], [0.09, 4.93, 20.79], [-6.57, 8.33, 21.44], [-3.95, 10.37, 22.61], [2.39, 3.92, 24.53], [-0.13, 0.61, 22.83], [-6.71, 7.43, 23.35], [-2.17, 3.1, 7.05], [-4.33, 3.73, 7.34], [-2.17, 5.21, 7.39], [-4.34, 5.89, 7.47], [-2.17, 2.38, 8.94], [0.0, 5.84, 9.48], [-4.34, 3.43, 10.1], [2.17, 6.59, 10.63], [-2.17, 4.19, 11.25], [0.0, 7.63, 11.79], [-2.17, 4.11, 13.27], [-4.34, 4.8, 13.42], [2.17, 6.28, 13.42], [0.0, 0.89, 13.71], [-4.34, 3.79, 16.6], [-2.17, 4.43, 16.88], [-4.34, 5.92, 16.89], [2.17, 6.6, 17.04], [0.0, 3.08, 18.51], [2.17, 6.56, 19.06], [-2.19, 4.19, 19.65], [0.06, 7.22, 20.06], [-4.3, 4.88, 20.76], [-1.84, 2.7, 21.7], [-0.47, 4.19, 22.6], [-2.12, 5.56, 22.46], [-0.03, 5.82, 24.5], [2.19, 7.22, 23.38], [-6.32, 8.0, 37.77], [-2.12, 9.31, 37.78], [-4.72, 10.23, 36.8], [-3.74, 7.07, 36.8], [-6.39, 5.63, 36.6], [0.12, 1.1, 36.56], [-2.06, 9.4, 35.23], [-6.4, 7.91, 35.23], [-4.77, 5.64, 33.96], [-8.03, 5.63, 33.96], [2.27, 4.13, 33.95], [-4.23, 8.65, 33.96], [-6.4, 7.9, 32.57], [-2.06, 9.41, 32.57], [-4.78, 10.17, 31.23], [-3.69, 7.14, 31.23], [-6.41, 5.63, 31.23], [0.11, 1.11, 31.23], [-2.03, 9.41, 29.85], [-6.41, 7.93, 29.88], [-4.75, 5.68, 28.56], [-8.02, 5.63, 28.63], [2.29, 4.16, 28.46], [-4.22, 8.66, 28.52], [-6.38, 7.84, 27.26], [-2.07, 9.43, 27.24], [-4.8, 10.3, 25.93], [-3.83, 6.95, 25.61], [-6.44, 5.62, 26.01], [0.12, 1.16, 26.09], [-1.98, 4.98, 37.77], [2.22, 6.29, 37.78], [-0.38, 7.21, 36.8], [0.6, 4.05, 36.8], [-2.06, 2.62, 36.6], [-4.22, 4.12, 36.56], [2.28, 6.38, 35.23], [-2.06, 4.89, 35.23], [-0.44, 2.62, 33.96], [-3.69, 2.61, 33.96], [-2.06, 7.14, 33.95], [0.11, 5.64, 33.96], [-2.06, 4.88, 32.57], [2.27, 6.39, 32.57], [-0.44, 7.15, 31.23], [0.65, 4.12, 31.23], [-2.07, 2.62, 31.23], [-4.23, 4.13, 31.23], [2.28, 6.41, 29.87], [-2.06, 4.87, 29.87], [-0.39, 2.68, 28.56], [-3.69, 2.64, 28.64], [-2.08, 7.12, 28.48], [0.11, 5.65, 28.53], [-2.12, 4.79, 27.22], [2.3, 6.52, 27.26], [-0.38, 7.22, 26.02], [0.63, 4.14, 25.72], [-2.08, 2.61, 25.76], [-4.25, 4.11, 26.02]], "largest_force_eV_per_A": 0.041}, "notes_on_the_results": {"warnings": ["The joined cell has rearranged, moving an atom of O in SrBi₂O₄ by 2.2 Å, and another search could end elsewhere.", "The crystals have begun to react or mix, and the values include that. These atoms have lost at least half of their shortest bonds to their own crystal, and are bonded to the other: 1 Bi of SrBi₂O₄ (from O to Y), 1 O of SrBi₂O₄ (from Bi to Y) and 1 Bi of SrBi₂O₄ (from O to Ir)."]}, "run_times": ["structure search with the learned potential PET-MAD and D3 (144 atoms): 229 s on 16 vCPUs (Intel Xeon).", "r²SCAN+rVV10 potentials and edges of a bulk crystal in our DFT code (14 atoms): 9 s on 16 vCPUs (AMD EPYC).", "HSE06 band edges of a bulk crystal in our DFT code (14 atoms): 13 s on 16 vCPUs (AMD EPYC).", "r²SCAN+rVV10 relaxation of a slab in our DFT code, 7 runs (60 to 144 atoms): 34 to 741 s each on 16 vCPUs (AMD EPYC).", "r²SCAN+rVV10 single point of a slab in our DFT code, 3 runs (144 atoms): 200 to 379 s each on 60 vCPUs (AMD EPYC, Intel Xeon).", "r²SCAN+rVV10 single point of a slab in our DFT code, 4 runs (60 to 84 atoms): 64 to 123 s each on 16 vCPUs (AMD EPYC, Intel Xeon)."]}